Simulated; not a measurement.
{"property": "nucleation of a metal on a surface: a small cluster, flat against heaped", "metal": "Sb", "atoms": 4, "substrate": "Cu(100)", "series": ["Sb clusters on Cu(100), by the number of atoms", "Clusters of 4 atoms on Cu(100), by the metal", "Clusters of 4 Sb atoms, by the substrate"], "slab": "The slab was cut from the bulk crystal, and its lowest 32 atoms are held. Its cell has 80 atoms.", "method": "Plane-wave PAW DFT, with a dipole correction, a 3×3 k-mesh and 0.15 eV of Gaussian smearing, from which the energies are extrapolated to none. r²SCAN+rVV10 (cutoff 450 eV) chose the structures. RPBE (420 eV) and PBEsol (420 eV) relaxed those again wherever they give a value, with no wider search. Each of these has its own lattice constant. In the DFT code each final energy had a search for lower electronic states with collinear spins, which doesn't try every magnetic order. There is no spin–orbit, zero-point or thermal term, and no vibrations were calculated. The free atom is in each method's lowest state, which needn't be the real atom's.", "search": "The learned potentials PET-MAD-S v1.6.0 and PET-OMat-S v1.0.0 (with D3) relaxed 200 random, grown and altered starts, and any that split or came within 4.3 Å of its periodic image was dropped. r²SCAN+rVV10 at 450 eV on a 2×2 k-mesh shifted off Γ began to relax 9 of their low structures, and went on with 5, of which 3 had the full settings. A potential also chose some of the relaxations' steps, but every structure here ends on DFT's own forces (at most 0.06 eV/Å, or 0.08 in the other relaxed methods).", "definitions": "A cluster is heaped if an atom sits on top of others, or stands over 1.2 Å above one and clearly further from the slab, so an upright one counts. Any other is called flat, and can be tilted, puckered or even three-dimensional. Either may be a saddle. One under which a bond of the slab has parted counts apart, as reacted. Reactions, alloying and defects weren't searched for. But for their difference, the energies are of the lower of flat and heaped, and a positive binding is a gain.", "known_errors": "This method missed our own marks against measurements. In r²SCAN+rVV10, dimers' binding on metals had a median error of 47% (0.09 eV; always guessing the measured median gives 34%), too strong in 6 of 14, with the right sign in 10 of 11 changes over 0.1 eV. Lone atoms' binding, nearly all on metals, had a median error of 26% (0.53 eV; always guessing the measured median gives 15%), too strong in 21 of 26, with the right sign in 48 of 62 changes over 0.1 eV. Whether the flat cluster of six is the lower gave the observed wetting in 50 of 59 pairs, and wrongly said 'wets' in 9 and 'does not wet' in 0, while guessing that metals alone are wetted gets 50. No nitride, silica or passivated face was among these. A search of twice the effort from another seed, on 25 random pairs of this sort, ended over 0.1 eV lower for 8 of 129 structures and as much higher for 1 (by at most 1.2 eV, or 11% of that one's binding against free atoms). It found 6 forms that the first hadn't, and missed 3. With a denser mesh (and a metal one layer thicker) or a wider sheet, the binding per atom of 12 clusters of four against free atoms moved by at most 0.09 eV (2%). Heaped less flat moved by at most 0.11 eV (10% of its mean size), but for one case whose new search missed the lowest heap, by 2.0 eV.", "energies_eV": {"binding per atom, against lone adatoms": {"r²SCAN+rVV10": 0.03, "RPBE": 0.04, "PBEsol": 0.06}, "binding of the last atom, against a lone adatom": {"r²SCAN+rVV10": 0.07, "PBEsol": 0.12}, "binding per atom, against free atoms": {"r²SCAN+rVV10": 3.85, "RPBE": 3.06, "PBEsol": 4.08}, "binding against two clusters, of 2 and 2 atoms": {"r²SCAN+rVV10": -0.13, "RPBE": -0.12, "PBEsol": -0.11}}, "agreement_on_the_sign": {"binding per atom, against lone adatoms": "too close to tell, as a value is within 0.04 eV of zero"}, "forms_not_found": {"heaped": "Of the heaped structures that r²SCAN+rVV10 followed, 2 became flat."}, "structures_in_r²SCAN+rVV10": {"surface_cell_ang": [[10.07, 0.0], [0.0, 10.07]], "flat": {"shape": "planar", "raised_atoms": 0, "distances_between_neighbours_ang": [2.9, 2.9, 3.54], "each_atom's_nearest_in_the_slab_ang": ["Cu 2.56, Cu 2.62, Cu 2.67, Cu 2.75", "Cu 2.56, Cu 2.56, Cu 2.69, Cu 2.72", "Cu 2.56, Cu 2.62, Cu 2.67, Cu 2.75", "Cu 2.56, Cu 2.56, Cu 2.69, Cu 2.72"], "heights_over_the_clean_slab's_highest_atom_but_H_ang": [2.0, 1.95, 2.0, 1.95], "largest_move_of_a_slab_atom_but_H_ang": 0.14, "bader_charge_e": 0.15, "atoms'_Hirshfeld_moments_muB": [0.0, 0.0, 0.0, 0.0], "moment_of_the_cell_muB": 0.0, "work_function_eV": 4.64, "binding_within_the_cluster_lifted_off_and_frozen_eV": 4.66, "binding_of_that_frozen_cluster_to_the_slab_eV": 10.74, "distance_to_its_periodic_image_ang": 5.2, "atoms_from_its_middle_ang": ["Sb -2.01 -0.50 0.02", "Sb -1.89 -3.40 -0.02", "Sb 0.50 2.01 0.03", "Sb 3.40 1.89 -0.03"], "nearest_slab_atoms_ang": ["Cu -0.56 -4.44 -1.95", "Cu 4.44 0.56 -1.95", "Cu 4.48 3.18 -1.95", "Cu -3.18 -4.48 -1.95", "Cu -3.17 0.62 -1.97", "Cu -0.62 3.17 -1.97", "Cu -0.61 0.61 -1.90", "Cu -3.23 -1.92 -1.87", "Cu 1.92 3.23 -1.88", "Cu -0.57 -1.91 -1.85", "Cu 1.91 0.57 -1.85"]}}, "lone_adatom": {"binding_against_the_free_atom_eV": {"r²SCAN+rVV10": 3.82, "RPBE": 3.02, "PBEsol": 4.02}, "in_r²SCAN+rVV10": {"each_atom's_nearest_in_the_slab_ang": ["Cu 2.55, Cu 2.55, Cu 2.55, Cu 2.55"], "heights_over_the_clean_slab's_highest_atom_but_H_ang": [1.81], "largest_move_of_a_slab_atom_but_H_ang": 0.08, "bader_charge_e": 0.0, "atoms'_Hirshfeld_moments_muB": [0.0], "moment_of_the_cell_muB": 0.0, "work_function_eV": 4.68}}, "free_atom's_unpaired_electrons": {"r²SCAN+rVV10": 3.0, "RPBE": 3.0, "PBEsol": 3.0}, "clean_slab_in_r²SCAN+rVV10": {"work_function_eV": 4.6}, "other_runs": "Those of the lone adatom, the clean slab and the other references are in this pair's record of two atoms, and each smaller cluster's in its own.", "run_times": ["search for a cluster's structures on the learned potential PET-MAD-S v1.6.0 (84 atoms): 543 s on 8 vCPUs (AMD EPYC).", "search for a cluster's structures on the learned potential PET-OMat-S v1.0.0 (84 atoms): 325 s on 8 vCPUs (AMD EPYC).", "r²SCAN+rVV10 points of a first look at a cluster (first steps chosen on PET-MAD-S v1.6.0, corrected to them), in the DFT code, 4 runs (84 atoms): 106 to 201 s each on 8 vCPUs (Intel Xeon).", "r²SCAN+rVV10 points of a first look at a cluster (first steps chosen on PET-OMat-S v1.0.0, corrected to them), in the DFT code, 5 runs (84 atoms): 107 to 194 s each on 8 vCPUs (AMD EPYC 9755, Intel Xeon).", "r²SCAN+rVV10 points that relax a cluster, with the search for lower states (first steps chosen on PET-MAD-S v1.6.0, corrected to them), in the DFT code (84 atoms): 647 s on 16 vCPUs (Intel Xeon).", "r²SCAN+rVV10 points that relax a cluster, with the search for lower states (first steps chosen on PET-OMat-S v1.0.0, corrected to them), in the DFT code, 2 runs (84 atoms): 735 to 875 s each on 16 vCPUs (Intel Xeon).", "r²SCAN+rVV10 points that relax a cluster, with the search for lower states, in the DFT code (84 atoms): 1,573 s on 16 vCPUs (Intel Xeon).", "RPBE points that relax a cluster, with the search for lower states (first steps chosen on PET-MAD-S v1.6.0, corrected to them), in the DFT code (84 atoms): 704 s on 16 vCPUs (Intel Xeon).", "PBEsol points that relax a cluster, with the search for lower states (first steps chosen on PET-MAD-S v1.6.0, corrected to them), in the DFT code (84 atoms): 345 s on 16 vCPUs (Intel Xeon).", "r²SCAN+rVV10 single points of a cluster lifted off its slab, with the search for lower states, in the DFT code (4 atoms): 101 s on 8 vCPUs (AMD EPYC 9755)."]}